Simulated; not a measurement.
{"series": "Re clusters on Ti(0001)", "what_changes": "the number of atoms", "about": "These values are gathered from the members' own records, and the series may have further members that aren't given here. A pair of members is compared in the methods that have both. The methods disagree on it if two put it in opposite orders, each by more than any stated margin, and it's otherwise too close to tell if one is within that margin. Signs are counted likewise. A percentage is null where the mean size is within the margin. Agreement between methods doesn't show that they're right.", "quantities": [{"quantity": "binding of the last atom, against a lone adatom, in eV", "methods_and_checks": ["Slab DFT in our DFT code, on the lowest flat and heaped clusters that a search with learned potentials and DFT found. Each semilocal method relaxed those, and any hybrid's or VASP's values are single points. A positive binding is a gain. One that breaks or much stretches a bond of the slab counts as reacted, and is used only where no other was found, or where most clusters react. A cluster is heaped if an atom sits on top of others, or stands over 1.2 Å above one and clearly further from the slab, so an upright one counts. Any other is called flat, and can be tilted, puckered or even three-dimensional. Either may be a saddle. This method missed our own marks against measurements. In r²SCAN+rVV10, dimers' binding on metals had a median error of 47% (0.09 eV; always guessing the measured median gives 34%), too strong in 6 of 14, with the right sign in 10 of 11 changes over 0.1 eV. Lone atoms' binding, nearly all on metals, had a median error of 26% (0.53 eV; always guessing the measured median gives 15%), too strong in 21 of 26, with the right sign in 48 of 62 changes over 0.1 eV. Whether the flat cluster of six is the lower gave the observed wetting in 50 of 59 pairs, and wrongly said 'wets' in 9 and 'does not wet' in 0, while guessing that metals alone are wetted gets 50. No nitride, silica or passivated face was among these. The search can miss a form's lowest cluster, and the slab, its mesh or a sheet's cell can be too small. A search of twice the effort from another seed, on 25 random pairs whose surface mostly stays intact, ended over 0.1 eV lower for 8 of 129 structures and as much higher for 1 (by at most 1.2 eV, or 11% of that one's binding against free atoms). It found 6 forms that the first hadn't, and missed 3. With a denser mesh (and a metal one layer thicker) or a wider sheet, the binding per atom of 12 clusters of four against free atoms moved by at most 0.09 eV (2%). Heaped less flat moved by at most 0.11 eV (10% of its mean size), but for one case whose new search missed the lowest heap, by 2.0 eV."], "members": [{"member": "2 atoms", "note": "Its own record lists doubts.", "PBEsol": 0.25, "r²SCAN+rVV10": 0.43, "RPBE": 0.17}, {"member": "3 atoms", "note": "Its own record lists doubts.", "PBEsol": 0.46, "r²SCAN+rVV10": 0.64, "RPBE": 0.41}, {"member": "4 atoms", "note": "Its own record lists doubts.", "PBEsol": 0.58, "r²SCAN+rVV10": 1.14, "RPBE": 0.64}, {"member": "5 atoms", "note": "Its own record lists doubts.", "PBEsol": 0.65, "r²SCAN+rVV10": 0.86, "RPBE": 0.59}, {"member": "6 atoms", "note": "Its own record lists doubts.", "PBEsol": 0.62, "r²SCAN+rVV10": 0.86, "RPBE": 0.53}], "agreement": {"margin": 0.05, "all methods": {"on_each_member's_sign": {"agree": 5, "disagree": 0}, "on_each_pair's_order": {"agree": 7, "disagree": 1, "too_close_to_tell": 2}}, "r²SCAN+rVV10 against PBEsol": {"on_each_member's_sign": {"agree": 5, "disagree": 0}, "on_each_pair's_order": {"agree": 7, "disagree": 1, "too_close_to_tell": 2}, "mean_difference": 0.274, "mean_absolute_difference_as_percent_of_the_mean_size": 53.5, "mean_absolute_difference_in_changes_between_members_as_percent_of_their_mean_size": 85.4}, "RPBE against PBEsol": {"on_each_member's_sign": {"agree": 5, "disagree": 0}, "on_each_pair's_order": {"agree": 7, "disagree": 0, "too_close_to_tell": 3}, "mean_difference": -0.044, "mean_absolute_difference_as_percent_of_the_mean_size": 13.3, "mean_absolute_difference_in_changes_between_members_as_percent_of_their_mean_size": 34.4}}}, {"quantity": "energy per atom over the bulk metal, in eV", "methods_and_checks": ["Slab DFT in our DFT code, on the lowest flat and heaped clusters that a search with learned potentials and DFT found. Each semilocal method relaxed those, and any hybrid's or VASP's values are single points. A positive binding is a gain. One that breaks or much stretches a bond of the slab counts as reacted, and is used only where no other was found, or where most clusters react. A cluster is heaped if an atom sits on top of others, or stands over 1.2 Å above one and clearly further from the slab, so an upright one counts. Any other is called flat, and can be tilted, puckered or even three-dimensional. Either may be a saddle. This method missed our own marks against measurements. In r²SCAN+rVV10, dimers' binding on metals had a median error of 47% (0.09 eV; always guessing the measured median gives 34%), too strong in 6 of 14, with the right sign in 10 of 11 changes over 0.1 eV. Lone atoms' binding, nearly all on metals, had a median error of 26% (0.53 eV; always guessing the measured median gives 15%), too strong in 21 of 26, with the right sign in 48 of 62 changes over 0.1 eV. Whether the flat cluster of six is the lower gave the observed wetting in 50 of 59 pairs, and wrongly said 'wets' in 9 and 'does not wet' in 0, while guessing that metals alone are wetted gets 50. No nitride, silica or passivated face was among these. The search can miss a form's lowest cluster, and the slab, its mesh or a sheet's cell can be too small. A search of twice the effort from another seed, on 25 random pairs whose surface mostly stays intact, ended over 0.1 eV lower for 8 of 129 structures and as much higher for 1 (by at most 1.2 eV, or 11% of that one's binding against free atoms). It found 6 forms that the first hadn't, and missed 3. With a denser mesh (and a metal one layer thicker) or a wider sheet, the binding per atom of 12 clusters of four against free atoms moved by at most 0.09 eV (2%). Heaped less flat moved by at most 0.11 eV (10% of its mean size), but for one case whose new search missed the lowest heap, by 2.0 eV."], "members": [{"member": "2 atoms", "note": "Its own record lists doubts.", "PBEsol": 1.2, "r²SCAN+rVV10": 1.53, "RPBE": 1.06}, {"member": "3 atoms", "note": "Its own record lists doubts.", "PBEsol": 1.09, "r²SCAN+rVV10": 1.39, "RPBE": 0.96}, {"member": "4 atoms", "note": "Its own record lists doubts.", "PBEsol": 1.0, "r²SCAN+rVV10": 1.2, "RPBE": 0.85}, {"member": "5 atoms", "note": "Its own record lists doubts.", "PBEsol": 0.94, "r²SCAN+rVV10": 1.14, "RPBE": 0.79}, {"member": "6 atoms", "note": "Its own record lists doubts.", "PBEsol": 0.9, "r²SCAN+rVV10": 1.1, "RPBE": 0.76}], "agreement": {"margin": 0.04, "all methods": {"on_each_member's_sign": {"agree": 5, "disagree": 0}, "on_each_pair's_order": {"agree": 9, "disagree": 0, "too_close_to_tell": 1}}, "r²SCAN+rVV10 against PBEsol": {"on_each_member's_sign": {"agree": 5, "disagree": 0}, "on_each_pair's_order": {"agree": 9, "disagree": 0, "too_close_to_tell": 1}, "mean_difference": 0.246, "mean_absolute_difference_as_percent_of_the_mean_size": 24.0, "mean_absolute_difference_in_changes_between_members_as_percent_of_their_mean_size": 48.0}, "RPBE against PBEsol": {"on_each_member's_sign": {"agree": 5, "disagree": 0}, "on_each_pair's_order": {"agree": 9, "disagree": 0, "too_close_to_tell": 1}, "mean_difference": -0.142, "mean_absolute_difference_as_percent_of_the_mean_size": 13.8, "mean_absolute_difference_in_changes_between_members_as_percent_of_their_mean_size": 6.7}}}, {"quantity": "heaped less flat, for the whole cluster (positive if flat is lower), in eV", "methods_and_checks": ["Slab DFT in our DFT code, on the lowest flat and heaped clusters that a search with learned potentials and DFT found. Each semilocal method relaxed those, and any hybrid's or VASP's values are single points. A positive binding is a gain. One that breaks or much stretches a bond of the slab counts as reacted, and is used only where no other was found, or where most clusters react. A cluster is heaped if an atom sits on top of others, or stands over 1.2 Å above one and clearly further from the slab, so an upright one counts. Any other is called flat, and can be tilted, puckered or even three-dimensional. Either may be a saddle. This method missed our own marks against measurements. In r²SCAN+rVV10, dimers' binding on metals had a median error of 47% (0.09 eV; always guessing the measured median gives 34%), too strong in 6 of 14, with the right sign in 10 of 11 changes over 0.1 eV. Lone atoms' binding, nearly all on metals, had a median error of 26% (0.53 eV; always guessing the measured median gives 15%), too strong in 21 of 26, with the right sign in 48 of 62 changes over 0.1 eV. Whether the flat cluster of six is the lower gave the observed wetting in 50 of 59 pairs, and wrongly said 'wets' in 9 and 'does not wet' in 0, while guessing that metals alone are wetted gets 50. No nitride, silica or passivated face was among these. The search can miss a form's lowest cluster, and the slab, its mesh or a sheet's cell can be too small. A search of twice the effort from another seed, on 25 random pairs whose surface mostly stays intact, ended over 0.1 eV lower for 8 of 129 structures and as much higher for 1 (by at most 1.2 eV, or 11% of that one's binding against free atoms). It found 6 forms that the first hadn't, and missed 3. With a denser mesh (and a metal one layer thicker) or a wider sheet, the binding per atom of 12 clusters of four against free atoms moved by at most 0.09 eV (2%). Heaped less flat moved by at most 0.11 eV (10% of its mean size), but for one case whose new search missed the lowest heap, by 2.0 eV."], "members": [{"member": "4 atoms", "note": "Its own record lists doubts.", "PBEsol": 2.11, "r²SCAN+rVV10": 2.1, "RPBE": 2.01}, {"member": "5 atoms", "note": "Its own record lists doubts.", "PBEsol": 1.93, "r²SCAN+rVV10": 2.04, "RPBE": 1.88}, {"member": "6 atoms", "note": "Its own record lists doubts.", "PBEsol": 1.16, "r²SCAN+rVV10": 1.31, "RPBE": 1.28}], "agreement": {"margin": 0.05, "all methods": {"on_each_member's_sign": {"agree": 3, "disagree": 0}, "on_each_pair's_order": {"agree": 3, "disagree": 0}}, "r²SCAN+rVV10 against PBEsol": {"on_each_member's_sign": {"agree": 3, "disagree": 0}, "on_each_pair's_order": {"agree": 3, "disagree": 0}, "mean_difference": 0.0833, "mean_absolute_difference_as_percent_of_the_mean_size": 5.2, "mean_absolute_difference_in_changes_between_members_as_percent_of_their_mean_size": 16.8}, "RPBE against PBEsol": {"on_each_member's_sign": {"agree": 3, "disagree": 0}, "on_each_pair's_order": {"agree": 3, "disagree": 0}, "mean_difference": -0.01, "mean_absolute_difference_as_percent_of_the_mean_size": 5.2, "mean_absolute_difference_in_changes_between_members_as_percent_of_their_mean_size": 23.2}}}]}